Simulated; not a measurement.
{"formula": "KGd(SO4)2", "space_group": "P-1", "property": "Bader charges", "method": {"name": "r²SCAN, with Bader's analysis of the density", "program": "our DFT code", "known_error": "In our tests on over 100 crystals, our DFT code's and VASP's mean charges of an element differed by 0.01 e in the median, and by about 0.3 e at most, in perchlorates, where our DFT code's match a calculation with all the electrons."}, "notes": ["A Bader charge is not an oxidation state: in a salt it's usually smaller, and in an alloy it also counts how the atoms share the space.", "Our own script averages the atoms' charges, and gives any maximum of the density on a bond between two like atoms of a non-metal or metalloid to those atoms.", "The remaining notes are on the crystal's structure and ground state.", "The gap in r²SCAN is typically 20 to 30% too narrow, by our tests.", "r²SCAN can choose the wrong magnetic order, or give one to a crystal that really has none."], "caution": "The crystal's structure or ground state is in some doubt; see the notes after the results.", "structure": {"cell": {"a": 5.453, "b": 6.844, "c": 8.771, "alpha": 97.27, "beta": 92.52, "gamma": 89.27}, "sites": [["K", "2i", 0.2521, 0.338, 0.2999], ["Gd", "2i", 0.2108, 0.1939, 0.7759], ["S", "2i", 0.2553, 0.822, 0.434], ["S", "2i", 0.2628, 0.7228, 0.9476], ["O", "2i", 0.041, 0.6873, 0.4282], ["O", "2i", 0.1059, 0.677, 0.0711], ["O", "2i", 0.1876, 0.9652, 0.3265], ["O", "2i", 0.1729, 0.9051, 0.8904], ["O", "2i", 0.254, 0.5603, 0.8195], ["O", "2i", 0.3068, 0.9169, 0.5914], ["O", "2i", 0.4742, 0.7048, 0.3818], ["O", "2i", 0.48, 0.2503, 0.9919]], "relaxed_in": "r²SCAN", "starting_structure": "a guess, made by putting other elements into another crystal's structure, and relaxing or resizing it with learned potentials"}, "values": {"mean_charges_e": {"K": 0.9, "Gd": 2.34, "S": 4.1, "O": -1.43}, "mean_basin_volumes_Å3": {"K": 19.6, "Gd": 14.2, "S": 3.4, "O": 15.2}}, "ground_state": {"method": "r²SCAN", "program": "our DFT code", "energy_above_hull_meV_per_atom": 0, "magnetic_order": "ferromagnetic", "kind_of_order_is_decided_in_this_method": false}, "notes_on_the_results": {"notes": ["The remaining notes are on the crystal's structure and ground state.", "The magnetic order is undecided, since the lowest states are too close to rank with confidence."]}, "run_times": {"this_property": ["Our DFT code, r²SCAN single point with Bader charges (24 atoms, 140 k-points, spin-polarised): 47 s on 16 vCPUs (AMD EPYC)."]}}